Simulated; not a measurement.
{"film": "amorphous In–Si oxide (In:Si = 14:1)", "defect": "one H in an oxygen vacancy", "series": "Single H atoms in oxygen vacancies in amorphous In–Si oxide (In:Si = 14:1), from site to site", "method": "Plane-wave PAW DFT in our DFT code, at the one k-point (¼, ¼, ¼) and at the film's own fixed lattice. r²SCAN found the structures, with the middle of a smooth cutoff at 330 eV in the searches and then at 540 eV. HSE06, DD-PBE0 and HISS are single points at those structures, at 510 eV. DD-PBE0 has 1/ε∞ = 0.252 of exact exchange, by the film's calculated ε∞, and HISS is a double range-separated hybrid. An even number of electrons was relaxed without spin, and then tested for a lower magnetic state in r²SCAN, but in the hybrids only at saddles with a narrow gap. \"HSE06, relaxed\" is no single point, but has each structure converged again in HSE06. At each charge DFT relaxed starting structures about the site, and for a full shell that stayed there a learned potential proposed more. The lowest form at the site was taken, which needn't be the lowest in the cell. Where hops were searched, it then settled, step by step, into any lower minimum that it reaches with its electrons kept, either over less than 0.2 eV or, if that minimum is no hop away, by a way no higher than its lowest hop. Values are for the settled form unless they say otherwise. Only forms with the H on metal were searched, and a hydroxyl beside trapped electrons may lie lower, as one did by 1.1 eV in r²SCAN in a cell of amorphous SnO₂. Further electrons count as the defect's if a metal within 4.2 Å of the H has a good share of them, so their trap may be a new bond beside it. Some starts at −1 moved metals, an O or the H by 1 to 3 Å to make room for one, and how fast such a form arises is unknown. The learned potential followed up only the first round of those starts, and only where that gave a new or lower form. A hop moves an O or H by over 1.5 Å to another site, or changes what an H is bonded to. It keeps any trapped electrons at every minimum and saddle on its way, and in r²SCAN has a barrier back of at least 0.15 eV. Its barrier is r²SCAN's highest saddle over the start, with no zero-point energy or correction for images. Where it has several, those within 0.1 eV of that one were tested too, and some lower ones, as where its prefactor is large. Its rate adds the waiting time over any of them that lengthens the wait by a quarter or more in some method. An untested one may still be the slowest. A rate is along that one way, and counts no time in any minimum but the start. A hop's end may fall further. A single hop may be undone, so these aren't the activation energies of diffusion. Climbing-image nudged elastic bands (NEBs) ran towards the likeliest neighbouring minima. A saddle was sought at each hump, and any that converged was relaxed down both sides, until saddles, or NEBs with no hump, joined the two ends, or a few rounds had run. The lowest hops found are given, with each sort of end in turn. Rates are from harmonic transition-state theory with quantum modes and no thermal expansion, times Skodje and Truhlar's tunnelling factor for a parabolic barrier. A prefactor is one saddle's rate divided by exp(−barrier/kT), so it includes the zero-point energy, which the barrier leaves out. Every method's rate has r²SCAN's prefactor, in which any other mode within 15 cm⁻¹ of zero counts as 15. The modes are the whole cell's, at the lower cutoff. Structures and charges are r²SCAN's. A metal counts as bonded to O and to H within 2.65 and 2.45 Å for In and 2.15 and 1.95 Å for Si. A bond to O is broken or made if it passes that by 0.15 Å on both sides. Coordinates are in Å from the O, the vacant site, the H or the middle of two H.", "film's_making": "The film is modelled by 6 cubic and periodic cells of 152 atoms, with no surface and no hydrogen of their own. They're fully oxidised (In at +3, Si at +4), so no cation dopes them, and they have no carriers. A learned potential cooled each from a melt, at 30 K/ps from 1,900 to 700 K, at no pressure. Its cations began mixed at random, and cells so small can't show whether they would separate. 1 more of this film's cells was dropped for beginning to crystallise. r²SCAN relaxed the cells to zero pressure, though a cube keeps a shear stress, mostly of 1 to 2 GPa, and aged them: it put a vacancy (neutral, and +2) or a proton at each O, or a hydride beside each metal atom, relaxed, undid that and relaxed again, and kept forms that were over 0.04 eV lower with no O–O or metal–metal bond. A wider search can still find lower ones. A sputtered or ALD film isn't made so, and its structure may differ.", "known_errors": "A random sample of defects was repeated, across some tens of amorphous oxides of In or Sn with various other cations. At the same structures, 55 r²SCAN barriers differed in VASP by 0.04 eV (root mean square; 5% of their mean). Against the RPA at the same structures, 227 barriers differed by 14% of their mean in r²SCAN, 8% in HSE06, 7% in DD-PBE0 and 18% in HISS (root mean squares). On average r²SCAN's were 7% lower, and HISS's 7% higher. The following tests are of the same methods in amorphous In–Ga–Zn oxides, and not in this film. At 34 sites r²SCAN's search was repeated with twice the effort and another seed. Of their 50 lowest barriers, 37 stayed within 0.05 eV. The rest moved by a median of 24%, and three several-fold, mostly as the defect began in another form. At the full cutoff and with opposite finite differences, 12 hops' r²SCAN prefactors moved by 0.08 of a decade (root mean square; 20%), but the harmonic approximation itself wasn't tested. Converged again in cells eight times as large, in r²SCAN at the lower cutoff, 61 barriers moved by 0.10 eV (root mean square; 12% of their mean), and most where the defect rearranges the film widely. Nine more had saddles whose filled level lay over r²SCAN's conduction edge or within 0.3 eV of it, and at least four of those ionised. Even with their electrons kept at the defect, the nine fell by 25% on average (17% in HSE06 at those structures), and two by over 75%.", "lab_check": "Nothing that this method gives for defects in this film has been checked against measurements. Against six measured amorphous oxides with Sn or Mg, HSE06's gaps were on average 31% too narrow, and HISS's and DD-PBE0's 12 and 15% off (root mean squares). What follows is of the same method in oxides of In, Ga and Zn alone. We found no measured barrier or rate that is known to be this defect's, so these values are unchecked. Models of films' anneals and transistors' drift that were built on like calculations have missed their tests against measurements.", "cell": {"atoms": "In56 Si4 O92", "side_Å": 12.58, "film's_density_g/cm³": 6.66}, "site": "cell 4, site 97 (In4), an O that was chosen at random, apart from its cell's others", "charges": [{"charge": "+1", "start": {"vacant_O_site_in_the_perfect_film": {"its_metals_(and_how_many_O_each_has)": "In at 2.07 Å (5 O), In at 2.09 Å (6 O), In at 2.20 Å (6 O), In at 2.46 Å (6 O)", "Bader_charge_e": -1.29, "electron's_potential_energy_over_the_mean_at_O_eV": 0.5}, "hydrogen_is": "H on metal", "hydrogen": [{"nearest_O_Å": 2.553, "its_metals": "In at 1.89 Å (4 O), In at 1.96 Å (5 O)", "Bader_charge_e": -0.47}]}, "search": "36 relaxations at neighbouring places, 8 NEBs and 9 saddles", "ionising": "It can give electrons to the conduction band, as it becomes a hydroxyl. In r²SCAN the lowest such way found has its top 1.14 eV over the start. That is only an upper bound, and has no rate, since the band lies well over its true edge at this k-point. That way is lower than any hop that was found at this charge, so in r²SCAN it would probably ionise first.", "hops": [{"hop": "H moves among the metals", "saddles_on_the_way": 2, "H_moves_Å": [3.06], "film's_change": {"furthest_move": "O by 0.63 Å", "move_over_0.5_Å": "1 O", "bonds_broken": "2 In–O", "bonds_made": "4 In–O"}, "saddle": {"its_unstable_mode_moves_most": "H", "hydrogen": [{"nearest_O_Å": 2.361, "its_metals": "In at 2.20 Å (5 O), In at 2.30 Å (6 O)", "Bader_charge_e": -0.48}], "atoms_within_3.5_Å_of_the_moving_H_xyz": "H 0.00 0.00 0.00; In 0.12 2.13 -0.51; In -1.23 -1.26 -1.48; O -0.84 1.02 -1.96; O -0.54 -0.74 2.27; In 1.15 0.46 2.15; O -0.68 1.93 1.48; O 0.07 -2.53 -0.30; In -2.13 0.42 1.42; O 1.95 1.73 0.66; O 2.03 -0.52 -1.92; O -2.80 -1.16 0.21; In -0.69 -2.77 1.64; In 2.11 -2.58 -0.63; In 3.22 0.77 -0.75; In 0.78 0.70 -3.32; O 1.79 2.21 -2.02", "imaginary_wavenumber_cm⁻¹": 268}, "end": {"hydrogen_is": "H on metal", "hydrogen": [{"nearest_O_Å": 2.304, "its_metals": "In at 1.88 Å (5 O), In at 1.92 Å (5 O)", "Bader_charge_e": -0.42}]}, "end_over_the_start_eV": {"r²SCAN": 1.28, "HSE06": 1.27, "DD-PBE0": 1.27, "HISS": 1.32, "HSE06, relaxed": 1.27}, "barrier_eV": {"r²SCAN": 1.71, "HSE06": 1.64, "DD-PBE0": 1.64, "HISS": 1.72, "HSE06, relaxed": 1.55}, "barrier's_range_across_methods": {"eV": 0.17, "percent_of_their_mean": 10}, "zero-point_change_eV": -0.03, "rates": {"100 °C": {"prefactor_THz": 21.0, "log10_of_the_rate_per_second": {"r²SCAN": -9.7, "HSE06": -8.8, "DD-PBE0": -8.9, "HISS": -9.9, "HSE06, relaxed": -7.7}, "range_in_decades": 2.2, "H's_rate_over_D's": 1.6}, "250 °C": {"prefactor_THz": 17.0, "log10_of_the_rate_per_second": {"r²SCAN": -3.2, "HSE06": -2.5, "DD-PBE0": -2.6, "HISS": -3.4, "HSE06, relaxed": -1.8}, "range_in_decades": 1.6, "H's_rate_over_D's": 1.4}, "400 °C": {"prefactor_THz": 15.0, "log10_of_the_rate_per_second": {"r²SCAN": 0.4, "HSE06": 0.9, "DD-PBE0": 0.9, "HISS": 0.3, "HSE06, relaxed": 1.5}, "range_in_decades": 1.2, "H's_rate_over_D's": 1.3}}}, {"hop": "H moves among the metals", "saddles_on_the_way": 1, "H_moves_Å": [3.35], "film's_change": {"furthest_move": "O by 0.75 Å", "move_over_0.5_Å": "5 O", "bonds_broken": "5 In–O", "bonds_made": "1 In–O"}, "saddle": {"its_unstable_mode_moves_most": "H", "hydrogen": [{"nearest_O_Å": 2.105, "its_metals": "In at 1.73 Å (4 O), In at 2.41 Å (6 O)", "Bader_charge_e": -0.32}], "atoms_within_3.5_Å_of_the_moving_H_xyz": "H 0.00 0.00 0.00; In -1.73 -0.02 -0.06; O 1.42 -1.11 -1.08; In 1.29 -1.04 1.76; O -0.63 0.35 2.37; O -1.09 0.96 -2.08; O -0.52 -2.06 1.45; O -1.58 2.18 0.63; In 0.44 -0.36 -2.80; Si -0.71 1.91 2.01; O 1.48 2.42 -0.71; In 2.74 0.62 -0.92; O 2.88 0.26 1.14; In -0.54 2.85 -1.23; O 0.76 2.52 1.86", "imaginary_wavenumber_cm⁻¹": 65}, "end": {"hydrogen_is": "H on metal", "hydrogen": [{"nearest_O_Å": 2.329, "its_metals": "In at 1.93 Å (5 O), In at 2.00 Å (5 O)", "Bader_charge_e": -0.43}]}, "end_over_the_start_eV": {"r²SCAN": 1.65, "HSE06": 1.56, "DD-PBE0": 1.56, "HISS": 1.6, "HSE06, relaxed": 1.55}, "barrier_eV": {"r²SCAN": 1.9, "HSE06": 1.84, "DD-PBE0": 1.84, "HISS": 1.93, "HSE06, relaxed": 1.85}, "barrier's_range_across_methods": {"eV": 0.09, "percent_of_their_mean": 5}, "zero-point_change_eV": 0.0, "rates": {"100 °C": {"prefactor_THz": 58.0, "log10_of_the_rate_per_second": {"r²SCAN": -11.9, "HSE06": -11.0, "DD-PBE0": -11.1, "HISS": -12.3, "HSE06, relaxed": -11.2}, "range_in_decades": 1.3, "H's_rate_over_D's": 0.9}, "250 °C": {"prefactor_THz": 69.0, "log10_of_the_rate_per_second": {"r²SCAN": -4.5, "HSE06": -3.9, "DD-PBE0": -3.9, "HISS": -4.8, "HSE06, relaxed": -3.9}, "range_in_decades": 0.9, "H's_rate_over_D's": 1.0}, "400 °C": {"prefactor_THz": 74.0, "log10_of_the_rate_per_second": {"r²SCAN": -0.4, "HSE06": 0.1, "DD-PBE0": 0.1, "HISS": -0.6, "HSE06, relaxed": 0.0}, "range_in_decades": 0.7, "H's_rate_over_D's": 1.0}}}]}], "note_on_the_runs": "A run of rough relaxations has up to four, with the time of all and the steps of the longest.", "run_times": ["rough r²SCAN relaxations of a search, in our DFT code, 9 runs (152 atoms): 363 to 1,483 s each on 4 vCPUs (AMD EPYC, Intel Xeon).", "rough r²SCAN bands, with their saddles and descents, in our DFT code, 8 runs (152 atoms): 276 to 2,500 s each on 4 vCPUs (AMD EPYC, Intel Xeon).", "r²SCAN saddle search and single point, in our DFT code, 3 runs (152 atoms): 217 to 485 s each on 8 vCPUs (AMD EPYC, Intel Xeon).", "single points in HSE06, DD-PBE0, HISS, with the search for lower states, in our DFT code, 4 runs (152 atoms): 37 to 56 s each on one H100.", "HSE06 saddle search and single point, in our DFT code, 2 runs (152 atoms): 31 to 52 s each on one H100.", "r²SCAN relaxation and single point, in our DFT code, 2 runs (152 atoms): 490 to 768 s each on 8 vCPUs (Intel Xeon).", "HSE06 relaxation and single point, in our DFT code, 2 runs (152 atoms): 19 to 22 s each on one H100.", "the whole cell's rough r²SCAN force constants, by finite differences, in our DFT code, 3 runs (152 atoms): 128 to 150 s each on one H100."]}